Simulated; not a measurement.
{"series": "Reactions of SiH2(CH3)2 in the gas: exchange at Si–CH3", "what_changes": "the other molecule", "about": "These values are gathered from the members' own records, and the series may have further members that aren't given here. A pair of members is compared in the methods that have both. The methods disagree on it if two put it in opposite orders, each by more than any stated margin, and it's otherwise too close to tell if one is within that margin. Signs are counted likewise. A percentage is null where the mean size is within the margin. Agreement between methods doesn't show that they're right.", "quantities": [{"quantity": "the reaction's enthalpy at 298 K, in kJ/mol", "methods_and_checks": ["Single points in def2-TZVPD in PySCF, on ωB97X-D3(BJ) structures (or in a few cases ωB97X-V's) that the learned potential OrbMol-v2 proposed, with harmonic thermal terms. Each is one reaction of free molecules in the gas, which was listed by rule, and the pair may react faster in another way. Against measurements on small molecules, ωB97M-V missed three of our five marks. Its reaction enthalpies are off by 7 kJ/mol on average (8%) in 27 cases with no transition metal, which passed, and by 20 (24%) in 14 with one, which missed. Its 16 rates of abstraction are off threefold on average, which passed. Its 12 other rates are off twentyfold, and their changes between like cases by 106%, which missed. The worst are its only two of transition metals: Ti(NMe2)4 with NH3 is ten million times too slow, for no known reason, and Fe(CO)4 with H2, which changes spin, 20,000 times too fast. Its 20 activation energies are off by 7 kJ/mol (42%), which missed. In that order CCSD(T), which lacks that Ti case, is off by 6%, 16%, elevenfold, eightfold and 21%. Four more cases have no calculated rate. Nearly all the rates are of silanes and germanes, and none is of Mo, W, Ru, Rh or Ir, nor of an exchange between centres, a silylation, an addition to an oxo or a transfer of O."], "members": [{"member": "SiH2(CH3)2 + AlH3 → SiH3CH3 + AlH2(CH3)", "ωB97M-V": -1.1, "PW6B95-D3(BJ)": -2.4, "PBE0-D3(BJ)": -1.4, "r²SCAN-D4": -3.0}, {"member": "SiH2(CH3)2 + BH3 → SiH3CH3 + BH2CH3", "ωB97M-V": -12.8, "PW6B95-D3(BJ)": -15.2, "PBE0-D3(BJ)": -15.5, "r²SCAN-D4": -15.6}, {"member": "SiH2(CH3)2 + H2 → SiH3CH3 + CH4", "ωB97M-V": -14.0, "PW6B95-D3(BJ)": -16.7, "PBE0-D3(BJ)": -14.7, "r²SCAN-D4": -12.4}, {"member": "SiH2(CH3)2 + SiH4 → SiH3CH3 + SiH3CH3", "ωB97M-V": 2.6, "PW6B95-D3(BJ)": 1.9, "PBE0-D3(BJ)": 2.1, "r²SCAN-D4": 2.4}], "agreement": {"margin": 4.0, "all methods": {"on_each_member's_sign": {"agree": 2, "disagree": 0, "too_close_to_tell": 2}, "on_each_pair's_order": {"agree": 4, "disagree": 0, "too_close_to_tell": 2}}, "PW6B95-D3(BJ) against ωB97M-V": {"on_each_member's_sign": {"agree": 2, "disagree": 0, "too_close_to_tell": 2}, "on_each_pair's_order": {"agree": 4, "disagree": 0, "too_close_to_tell": 2}, "mean_difference": -1.77, "mean_absolute_difference_as_percent_of_the_mean_size": 23.3, "mean_absolute_difference_in_changes_between_members_as_percent_of_their_mean_size": 11.5}, "PBE0-D3(BJ) against ωB97M-V": {"on_each_member's_sign": {"agree": 2, "disagree": 0, "too_close_to_tell": 2}, "on_each_pair's_order": {"agree": 4, "disagree": 0, "too_close_to_tell": 2}, "mean_difference": -1.05, "mean_absolute_difference_as_percent_of_the_mean_size": 13.8, "mean_absolute_difference_in_changes_between_members_as_percent_of_their_mean_size": 12.0}, "r²SCAN-D4 against ωB97M-V": {"on_each_member's_sign": {"agree": 2, "disagree": 0, "too_close_to_tell": 2}, "on_each_pair's_order": {"agree": 4, "disagree": 0, "too_close_to_tell": 2}, "mean_difference": -0.825, "mean_absolute_difference_as_percent_of_the_mean_size": 21.3, "mean_absolute_difference_in_changes_between_members_as_percent_of_their_mean_size": 24.2}}}, {"quantity": "the enthalpy of the fastest path's highest saddle over the free reactants at 298 K, in kJ/mol", "methods_and_checks": ["Single points in def2-TZVPD in PySCF, on ωB97X-D3(BJ) structures (or in a few cases ωB97X-V's) that the learned potential OrbMol-v2 proposed, with harmonic thermal terms. Each is one reaction of free molecules in the gas, which was listed by rule, and the pair may react faster in another way. Against measurements on small molecules, ωB97M-V missed three of our five marks. Its reaction enthalpies are off by 7 kJ/mol on average (8%) in 27 cases with no transition metal, which passed, and by 20 (24%) in 14 with one, which missed. Its 16 rates of abstraction are off threefold on average, which passed. Its 12 other rates are off twentyfold, and their changes between like cases by 106%, which missed. The worst are its only two of transition metals: Ti(NMe2)4 with NH3 is ten million times too slow, for no known reason, and Fe(CO)4 with H2, which changes spin, 20,000 times too fast. Its 20 activation energies are off by 7 kJ/mol (42%), which missed. In that order CCSD(T), which lacks that Ti case, is off by 6%, 16%, elevenfold, eightfold and 21%. Four more cases have no calculated rate. Nearly all the rates are of silanes and germanes, and none is of Mo, W, Ru, Rh or Ir, nor of an exchange between centres, a silylation, an addition to an oxo or a transfer of O."], "members": [{"member": "SiH2(CH3)2 + AlH3 → SiH3CH3 + AlH2(CH3)", "ωB97M-V": 83.3, "PW6B95-D3(BJ)": 72.2, "PBE0-D3(BJ)": 67.7, "r²SCAN-D4": 65.7}, {"member": "SiH2(CH3)2 + BH3 → SiH3CH3 + BH2CH3", "ωB97M-V": 48.5, "PW6B95-D3(BJ)": 39.1, "PBE0-D3(BJ)": 31.1, "r²SCAN-D4": 36.5}, {"member": "SiH2(CH3)2 + H2 → SiH3CH3 + CH4", "ωB97M-V": 299.5, "PW6B95-D3(BJ)": 293.8, "PBE0-D3(BJ)": 279.7, "r²SCAN-D4": 281.2}, {"member": "SiH2(CH3)2 + SiH4 → SiH3CH3 + SiH3CH3", "ωB97M-V": 288.3, "PW6B95-D3(BJ)": 276.5, "PBE0-D3(BJ)": 270.7, "r²SCAN-D4": 276.3}], "agreement": {"margin": 4.0, "all methods": {"on_each_member's_sign": {"agree": 4, "disagree": 0}, "on_each_pair's_order": {"agree": 6, "disagree": 0}}, "PW6B95-D3(BJ) against ωB97M-V": {"on_each_member's_sign": {"agree": 4, "disagree": 0}, "on_each_pair's_order": {"agree": 6, "disagree": 0}, "mean_difference": -9.5, "mean_absolute_difference_as_percent_of_the_mean_size": 5.3, "mean_absolute_difference_in_changes_between_members_as_percent_of_their_mean_size": 2.1}, "PBE0-D3(BJ) against ωB97M-V": {"on_each_member's_sign": {"agree": 4, "disagree": 0}, "on_each_pair's_order": {"agree": 6, "disagree": 0}, "mean_difference": -17.6, "mean_absolute_difference_as_percent_of_the_mean_size": 9.8, "mean_absolute_difference_in_changes_between_members_as_percent_of_their_mean_size": 1.3}, "r²SCAN-D4 against ωB97M-V": {"on_each_member's_sign": {"agree": 4, "disagree": 0}, "on_each_pair's_order": {"agree": 6, "disagree": 0}, "mean_difference": -15.0, "mean_absolute_difference_as_percent_of_the_mean_size": 8.3, "mean_absolute_difference_in_changes_between_members_as_percent_of_their_mean_size": 2.6}}}]}